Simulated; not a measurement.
{"material": "Pnma Sb₂S₃(101) on Pnma YCuS₂(100)", "family": "junctions of semiconductors and insulators", "design": {"substrate": "YCuS2", "film": "Sb2S3", "fit": 1}, "method": "One abrupt interface between two stoichiometric slabs in vacuum, at 0 K, with the film strained to the substrate. Indices are on the axes of each space group's standard setting. Each crystal was relaxed beforehand in r²SCAN+rVV10 in VASP. The learned potential PET-MAD ranked its faces and endings, and with D3 chose the arrangement, and but for magnetic metals and some other magnets set the film's thinning and inner displacements and each slab's far face, which DFT holds as they are. r²SCAN+rVV10 in our DFT code (PAW, 480 eV, dipole correction) relaxed up to 6 Å on each side of the interface, and the same atoms of each slab alone, for up to three pairs of endings. The values are those of the pair with the highest work of separation less the cost of its two cuts, which is the potential's less what the bare slabs gain in DFT. Band edges are those of the unstrained bulk crystals in HSE06, plus any spin–orbit shift from r²SCAN in VASP, lined up by the atoms' potentials in each slab's middle, and followed to the interface along any field there.", "check_against_measurements": {"summary": "The valence offsets were compared with published measurements on 103 pairs, whatever face was measured, and the conduction offsets on 40, many of them derived from measured gaps. They were 0.91 and 0.93 eV off (root mean square). Half of the valence offsets were within 0.38 eV, but 19 missed by over 1 eV, and the worst by 3.9 eV. Sorted afterwards, those with a face that is said to be made neutral by a partly filled plane, or with a warning of a field, did no better than predicting no change, and those with a gap of over 6 eV were about 1.2 eV off. The work and the dipole are unchecked. About a fifth of the library was added after this comparison: most of its magnets, ordered alloys and semimetals, every crystal of over 24 atoms, and those with Pr, Nd or a noble gas.", "properties": {"valence offset": {"bar": "missed, with a mean error in a change of 0.92 eV, against a bar of 0.35 and 1.76 for predicting no change", "least_change_taken_as_resolved": "0.95 eV"}, "conduction offset": {"bar": "missed, with a mean error in a change of 0.70 eV, against a bar of 0.35 and 1.42 for predicting no change", "least_change_taken_as_resolved": "0.95 eV"}}}, "warnings": ["Nothing tests how far the two crystals would react in time, or whether this interface could be grown. Other faces, endings or oxygen contents can give very different values."], "caution": "Some of these results are doubtful; see the notes after them.", "substrate": {"formula": "YCuS2", "space_group": "Pnma", "lattice_lengths_A": [13.398, 3.93, 6.229], "face": "(100)", "cells_in_the_ending": 1, "outer_planes_before_relaxing": "S, Y at 0.9 Å, CuS at 2.2 Å", "on_the_relaxed_bare_face": "each element's outermost atom lies at a depth of 0.0 Å for S, 1.0 Å for Y and 2.1 Å for Cu", "hse06_gap_eV": 2.65, "r2scan_rvv10_gap_without_spin_orbit_coupling_eV": 1.89, "spin_orbit_coupling_included": true, "bare_ionisation_energy_eV": 6.22, "bare_electron_affinity_eV": 3.57}, "film": {"formula": "Sb2S3", "space_group": "Pnma", "lattice_lengths_A": [11.443, 3.839, 11.22], "face": "(101)", "cells_in_the_ending": 1, "outer_planes_before_relaxing": "S, S at 1.3 Å, Sb at 1.7 Å, SbS at 2.1 Å", "on_the_relaxed_bare_face": "each element's outermost atom lies at a depth of 0.0 Å for S and 1.6 Å for Sb", "note": "The lattice lengths are the unstrained crystal's, and the bare levels the strained film's.", "hse06_gap_eV": 1.78, "r2scan_rvv10_gap_without_spin_orbit_coupling_eV": 1.47, "spin_orbit_coupling_included": true, "bare_ionisation_energy_eV": 6.15, "bare_electron_affinity_eV": 4.36}, "fit": "2 cells of Sb₂S₃(101) on 5 of YCuS₂(100), with [010] along [011], in 122.4 Å² and 240 atoms; the film is strained by +4.1% and −4.4% in the plane and +0.8% along its normal", "values": {"valence_offset_eV": 0.04, "conduction_offset_eV": -0.83, "work_of_separation_J_per_m2": 0.38, "shortest_distance_across_A": 2.44, "interface_dipole_eV": -0.04, "alignment": "between types I and II, as the two valence edges are nearly level"}, "standard_errors": {}, "definitions": {"valence_offset_eV": "The film's valence edge less the substrate's.", "conduction_offset_eV": "The film's conduction edge less the substrate's.", "work_of_separation_J_per_m2": "The energy to part the interface into two relaxed slabs, with the film still strained.", "shortest_distance_across_A": "The shortest distance between an atom of the substrate and one of the film.", "interface_dipole_eV": "How far joining raises the film's levels against the substrate's, from where a common vacuum level puts them."}, "search": ["the learned potential PET-MAD, with D3's dispersion, relaxed 32 placings, and has a work of separation of 0.40 J/m² for this one", "YCuS₂ ends, before relaxing and in one cell of its face, in S, Y at 0.9 Å, CuS at 2.2 Å", "Sb₂S₃ ends, before relaxing and in one cell of its face, in S, S at 1.3 Å, Sb at 1.7 Å, SbS at 2.1 Å"], "other_endings": [], "bonding": "shortest distance across 2.44 Å (Sb–S, the film's atom first); contacts within 1.17 times their covalent radii and 0.7 Å of both atoms' shortest: Sb–S 0.8 per nm² at 2.44 Å, S–Y 2.5 per nm² at 2.71–2.83 Å", "structure": {"cell_A": [[3.93, 6.229, 0.0], [-15.72, 6.229, 0.0], [0.0, 0.0, 60.48]], "symbols": "S Y Cu S S Cu Y S S Y Cu S S Cu Y S S Y Cu S S Cu Y S S Y Cu S S Cu Y S S Y Cu S S Cu Y S S Y Cu S S Cu Y S S Y Cu S S Cu Y S S Y Cu S S Cu Y S S Y Cu S S Cu Y S S Y Cu S S Cu Y S S Y Cu S S Cu Y S S Y Cu S S Cu Y S S Y Cu S S Cu Y S S Y Cu S S Cu Y S S Y Cu S S Cu Y S S S Sb S Sb Sb S Sb S S S S Sb S Sb Sb S Sb S S S S Sb S Sb Sb S Sb S S S S Sb S Sb Sb S Sb S S S S Sb S Sb Sb S Sb S S S S Sb S Sb Sb S Sb S S S S Sb S Sb Sb S Sb S S S S Sb S Sb Sb S Sb S S S S Sb S Sb Sb S Sb S S S S Sb S Sb Sb S Sb S S S S Sb S Sb Sb S Sb S S S S Sb S Sb Sb S Sb S S", "substrate_atoms": 120, "positions_from_the_learned_potential_A": [[-8.84, 10.94, 7.83], [-10.8, 6.04, 8.88], [-8.83, 10.09, 9.93], [-8.84, 7.74, 10.03], [-10.81, 10.87, 11.14], [-10.81, 8.54, 11.16], [-12.77, 6.21, 12.37], [-10.81, 7.72, 13.3], [-8.84, 10.84, 14.53], [-10.81, 9.32, 15.47], [-12.77, 5.46, 16.65], [-8.84, 7.8, 16.75], [-10.81, 10.89, 17.78], [-10.81, 7.0, 17.88], [-8.84, 9.37, 19.06], [-10.81, 7.85, 20.0], [-8.84, 10.97, 21.23], [-10.8, 6.25, 22.15], [-8.83, 10.13, 23.35], [-8.87, 7.79, 23.37], [-10.78, 10.93, 24.46], [-10.82, 8.6, 24.45], [-12.78, 6.37, 25.61], [-10.88, 7.86, 26.58], [-8.84, 4.71, 7.83], [-6.87, 6.04, 8.88], [-8.83, 3.86, 9.93], [-4.91, 7.74, 10.03], [-10.81, 4.64, 11.14], [-6.88, 8.54, 11.16], [-8.84, 6.21, 12.37], [-6.88, 7.72, 13.3], [-8.84, 4.61, 14.53], [-6.88, 9.32, 15.47], [-8.84, 5.46, 16.65], [-4.91, 7.8, 16.75], [-10.81, 4.66, 17.78], [-6.88, 7.0, 17.88], [-4.91, 9.37, 19.06], [-6.88, 7.85, 20.0], [-8.84, 4.74, 21.23], [-6.86, 6.26, 22.17], [-8.89, 3.9, 23.35], [-4.92, 7.77, 23.49], [-10.83, 4.72, 24.49], [-6.91, 8.59, 24.51], [-8.91, 6.37, 25.69], [-7.09, 7.9, 26.66], [-4.91, 4.71, 7.83], [-2.94, 6.04, 8.88], [-4.9, 3.86, 9.93], [-0.98, 7.74, 10.03], [-6.88, 4.64, 11.14], [-2.95, 8.54, 11.16], [-4.91, 6.21, 12.37], [-2.95, 7.72, 13.3], [-4.91, 4.61, 14.53], [-6.88, 3.09, 15.47], [-4.91, 5.46, 16.65], [-0.98, 7.8, 16.75], [-6.88, 4.66, 17.78], [-2.95, 7.0, 17.88], [-4.91, 3.14, 19.06], [-2.95, 7.85, 20.0], [-4.91, 4.74, 21.23], [-2.94, 6.26, 22.21], [-4.81, 3.88, 23.34], [-0.94, 7.76, 23.46], [-6.91, 4.8, 24.49], [-2.91, 8.75, 24.28], [-5.12, 6.36, 26.0], [-2.91, 7.85, 26.36], [2.95, 4.71, 7.83], [-14.73, 6.04, 8.88], [-12.76, 10.09, 9.93], [-12.77, 7.74, 10.03], [0.98, 4.64, 11.14], [0.98, 2.31, 11.16], [2.95, 6.21, 12.37], [-14.74, 7.72, 13.3], [-12.77, 10.84, 14.53], [0.98, 3.09, 15.47], [2.95, 5.46, 16.65], [-12.77, 7.8, 16.75], [0.98, 4.66, 17.78], [-14.74, 7.0, 17.88], [-12.77, 9.37, 19.06], [0.98, 1.62, 20.0], [2.95, 4.74, 21.23], [-14.75, 6.25, 22.14], [-12.75, 10.13, 23.35], [-12.8, 7.8, 23.37], [1.02, 4.64, 24.47], [0.95, 2.33, 24.69], [3.0, 6.3, 25.64], [-14.72, 7.63, 26.79], [-0.98, 4.71, 7.83], [0.99, 6.04, 8.88], [-0.97, 3.86, 9.93], [-0.98, 1.51, 10.03], [-2.95, 4.64, 11.14], [-2.95, 2.31, 11.16], [-0.98, 6.21, 12.37], [-2.95, 1.49, 13.3], [-0.98, 4.61, 14.53], [-2.95, 3.09, 15.47], [-0.98, 5.46, 16.65], [-0.98, 1.57, 16.75], [-2.95, 4.66, 17.78], [0.98, 7.0, 17.88], [-0.98, 3.14, 19.06], [-2.95, 1.62, 20.0], [-0.98, 4.74, 21.23], [0.97, 6.26, 22.17], [-1.01, 3.9, 23.37], [-0.98, 1.56, 23.44], [-2.93, 4.68, 24.49], [-2.95, 2.3, 24.75], [-0.91, 6.09, 25.81], [-2.87, 1.26, 26.8], [-8.08, 8.42, 52.65], [-6.64, 5.33, 51.32], [-8.75, 6.67, 51.03], [-3.71, 3.2, 50.88], [-1.34, 3.88, 50.53], [-4.95, 6.44, 49.59], [-0.24, 0.97, 49.52], [-13.25, 7.67, 49.03], [-6.84, 7.65, 48.6], [-12.78, 5.17, 48.23], [-1.57, 4.0, 48.06], [-5.48, 4.6, 47.5], [-1.04, 1.48, 47.26], [-14.05, 8.16, 46.77], [-7.41, 5.85, 46.62], [-13.05, 5.29, 45.72], [-8.65, 9.05, 45.56], [-3.68, 5.61, 45.2], [-5.77, 6.99, 44.87], [-1.03, 3.75, 44.64], [-4.51, 3.95, 43.48], [0.22, 0.72, 43.28], [-1.87, 2.1, 42.92], [-8.7, 11.13, 42.55], [-8.23, 8.66, 42.41], [-13.85, 8.09, 41.52], [-7.26, 5.78, 41.42], [-4.54, 6.21, 40.94], [-0.08, 3.09, 40.61], [-4.04, 3.7, 40.14], [-8.53, 8.78, 39.9], [-14.46, 6.27, 39.44], [-8.03, 6.28, 39.11], [-5.3, 6.7, 38.64], [-0.69, 1.27, 38.54], [-4.34, 3.82, 37.64], [-1.91, 4.47, 37.49], [-12.66, 7.26, 37.12], [0.97, 2.41, 36.79], [-8.04, 8.51, 36.56], [-13.49, 5.6, 35.4], [-6.8, 5.48, 35.2], [-8.88, 6.86, 34.84], [-3.92, 3.44, 34.48], [-1.49, 4.08, 34.33], [-5.14, 6.58, 33.57], [-0.52, 1.25, 33.28], [-13.51, 7.97, 32.84], [-7.03, 7.82, 32.56], [-12.96, 5.4, 32.12], [-1.71, 4.22, 31.83], [-5.67, 4.69, 31.48], [-1.17, 1.68, 30.96], [-14.27, 8.41, 30.55], [-7.56, 5.96, 30.59], [-13.18, 5.52, 29.68], [-8.84, 9.34, 29.31], [-3.47, 4.83, 29.27], [-5.01, 6.77, 28.79], [-4.65, 3.96, 27.23], [-10.04, 5.31, 52.65], [-4.67, 8.44, 51.32], [-6.78, 9.78, 51.03], [-1.75, 6.32, 50.88], [0.63, 7.0, 50.53], [-6.92, 3.33, 49.59], [1.72, 4.08, 49.52], [-11.29, 10.78, 49.03], [-8.81, 4.54, 48.6], [-10.81, 8.29, 48.23], [0.4, 7.11, 48.06], [-3.51, 7.71, 47.5], [0.92, 4.59, 47.26], [-12.09, 11.28, 46.77], [-5.45, 8.97, 46.62], [-11.08, 8.4, 45.72], [-10.62, 5.93, 45.56], [-5.65, 2.49, 45.2], [-7.73, 3.87, 44.87], [0.93, 6.86, 44.64], [-2.54, 7.07, 43.48], [2.18, 3.83, 43.28], [0.1, 5.21, 42.92], [-10.66, 8.02, 42.55], [-10.2, 5.54, 42.41], [-11.89, 11.21, 41.52], [-5.3, 8.9, 41.42], [-6.5, 3.1, 40.94], [1.88, 6.21, 40.61], [-2.08, 6.81, 40.14], [-10.5, 5.67, 39.9], [-12.49, 9.38, 39.44], [-6.07, 9.39, 39.11], [-7.27, 3.58, 38.64], [1.28, 4.39, 38.54], [-2.37, 6.94, 37.64], [0.05, 7.58, 37.49], [-10.69, 10.37, 37.12], [2.94, 5.52, 36.79], [-10.01, 5.4, 36.56], [-11.52, 8.72, 35.4], [-4.83, 8.6, 35.2], [-6.92, 9.98, 34.84], [-1.96, 6.55, 34.48], [0.47, 7.19, 34.33], [-7.0, 3.39, 33.34], [1.48, 4.37, 33.3], [-11.52, 11.01, 32.8], [-8.97, 4.65, 32.29], [-11.04, 8.54, 32.03], [0.2, 7.36, 31.8], [-3.6, 7.84, 31.49], [0.65, 4.9, 31.02], [-12.24, 11.54, 30.49], [-5.48, 8.91, 30.37], [-11.18, 8.55, 29.46], [-10.72, 6.09, 29.47], [-6.16, 2.49, 28.53], [-8.03, 4.12, 28.61], [-1.3, 5.35, 28.36]], "relaxed_positions_A": [[-8.84, 10.94, 7.83], [-10.8, 6.04, 8.88], [-8.83, 10.09, 9.93], [-8.84, 7.74, 10.03], [-10.81, 10.87, 11.14], [-10.81, 8.54, 11.16], [-12.77, 6.21, 12.37], [-10.81, 7.72, 13.3], [-8.84, 10.84, 14.53], [-10.81, 9.32, 15.47], [-12.77, 5.46, 16.65], [-8.84, 7.8, 16.75], [-10.81, 10.89, 17.78], [-10.81, 7.0, 17.88], [-8.84, 9.37, 19.06], [-10.81, 7.85, 20.0], [-8.84, 10.97, 21.23], [-10.8, 6.24, 22.15], [-8.83, 10.15, 23.36], [-8.87, 7.81, 23.37], [-10.79, 10.93, 24.48], [-10.83, 8.61, 24.46], [-12.79, 6.38, 25.6], [-10.88, 7.84, 26.59], [-8.84, 4.71, 7.83], [-6.87, 6.04, 8.88], [-8.83, 3.86, 9.93], [-4.91, 7.74, 10.03], [-10.81, 4.64, 11.14], [-6.88, 8.54, 11.16], [-8.84, 6.21, 12.37], [-6.88, 7.72, 13.3], [-8.84, 4.61, 14.53], [-6.88, 9.32, 15.47], [-8.84, 5.46, 16.65], [-4.91, 7.8, 16.75], [-10.81, 4.66, 17.78], [-6.88, 7.0, 17.88], [-4.91, 9.37, 19.06], [-6.88, 7.85, 20.0], [-8.84, 4.74, 21.23], [-6.86, 6.26, 22.17], [-8.9, 3.91, 23.36], [-4.92, 7.79, 23.48], [-10.82, 4.72, 24.51], [-6.93, 8.61, 24.49], [-8.9, 6.38, 25.68], [-7.08, 7.93, 26.65], [-4.91, 4.71, 7.83], [-2.94, 6.04, 8.88], [-4.9, 3.86, 9.93], [-0.98, 7.74, 10.03], [-6.88, 4.64, 11.14], [-2.95, 8.54, 11.16], [-4.91, 6.21, 12.37], [-2.95, 7.72, 13.3], [-4.91, 4.61, 14.53], [-6.88, 3.09, 15.47], [-4.91, 5.46, 16.65], [-0.98, 7.8, 16.75], [-6.88, 4.66, 17.78], [-2.95, 7.0, 17.88], [-4.91, 3.14, 19.06], [-2.95, 7.85, 20.0], [-4.91, 4.74, 21.23], [-2.95, 6.25, 22.21], [-4.76, 3.86, 23.32], [-0.94, 7.76, 23.46], [-6.91, 4.81, 24.5], [-2.91, 8.78, 24.24], [-5.11, 6.38, 25.98], [-2.89, 7.88, 26.35], [2.95, 4.71, 7.83], [-14.73, 6.04, 8.88], [-12.76, 10.09, 9.93], [-12.77, 7.74, 10.03], [0.98, 4.64, 11.14], [0.98, 2.31, 11.16], [2.95, 6.21, 12.37], [-14.74, 7.72, 13.3], [-12.77, 10.84, 14.53], [0.98, 3.09, 15.47], [2.95, 5.46, 16.65], [-12.77, 7.8, 16.75], [0.98, 4.66, 17.78], [-14.74, 7.0, 17.88], [-12.77, 9.37, 19.06], [0.98, 1.62, 20.0], [2.95, 4.74, 21.23], [-14.75, 6.25, 22.14], [-12.74, 10.15, 23.35], [-12.8, 7.82, 23.36], [1.02, 4.65, 24.48], [0.95, 2.33, 24.64], [2.99, 6.32, 25.64], [-14.72, 7.68, 26.75], [-0.98, 4.71, 7.83], [0.99, 6.04, 8.88], [-0.97, 3.86, 9.93], [-0.98, 1.51, 10.03], [-2.95, 4.64, 11.14], [-2.95, 2.31, 11.16], [-0.98, 6.21, 12.37], [-2.95, 1.49, 13.3], [-0.98, 4.61, 14.53], [-2.95, 3.09, 15.47], [-0.98, 5.46, 16.65], [-0.98, 1.57, 16.75], [-2.95, 4.66, 17.78], [0.98, 7.0, 17.88], [-0.98, 3.14, 19.06], [-2.95, 1.62, 20.0], [-0.98, 4.74, 21.23], [0.97, 6.26, 22.17], [-0.99, 3.91, 23.37], [-0.99, 1.57, 23.43], [-2.93, 4.68, 24.5], [-2.95, 2.31, 24.74], [-0.91, 6.1, 25.81], [-2.88, 1.3, 26.8], [-8.14, 8.47, 52.7], [-6.71, 5.38, 51.37], [-8.82, 6.72, 51.08], [-3.78, 3.26, 50.93], [-1.41, 3.94, 50.58], [-5.02, 6.49, 49.64], [-0.31, 1.02, 49.57], [-13.32, 7.72, 49.08], [-6.91, 7.71, 48.65], [-12.84, 5.22, 48.28], [-1.63, 4.05, 48.11], [-5.54, 4.65, 47.54], [-1.11, 1.53, 47.3], [-14.12, 8.22, 46.81], [-7.48, 5.91, 46.67], [-13.11, 5.34, 45.77], [-8.72, 9.1, 45.61], [-3.75, 5.66, 45.25], [-5.83, 7.04, 44.91], [-1.1, 3.8, 44.69], [-4.58, 4.0, 43.53], [0.15, 0.77, 43.33], [-1.93, 2.15, 42.97], [-8.76, 11.18, 42.6], [-8.3, 8.71, 42.45], [-13.92, 8.14, 41.56], [-7.33, 5.84, 41.47], [-4.6, 6.27, 40.99], [-0.15, 3.14, 40.65], [-4.11, 3.75, 40.19], [-8.6, 8.83, 39.95], [-14.52, 6.32, 39.49], [-8.1, 6.33, 39.16], [-5.37, 6.75, 38.69], [-0.75, 1.33, 38.59], [-4.4, 3.87, 37.69], [-1.98, 4.52, 37.53], [-12.72, 7.31, 37.17], [0.91, 2.46, 36.84], [-8.11, 8.56, 36.61], [-13.55, 5.65, 35.45], [-6.86, 5.53, 35.25], [-8.95, 6.91, 34.89], [-3.99, 3.49, 34.52], [-1.56, 4.13, 34.38], [-5.21, 6.64, 33.64], [-0.52, 1.28, 33.29], [-13.55, 8.03, 32.88], [-7.08, 7.85, 32.57], [-12.95, 5.44, 32.17], [-1.77, 4.26, 31.88], [-5.69, 4.73, 31.51], [-1.13, 1.67, 30.95], [-14.29, 8.45, 30.57], [-7.6, 5.99, 30.67], [-13.13, 5.54, 29.72], [-8.8, 9.35, 29.34], [-3.44, 4.8, 29.26], [-5.0, 6.74, 28.79], [-4.62, 3.98, 27.22], [-10.11, 5.36, 52.7], [-4.74, 8.49, 51.37], [-6.85, 9.83, 51.08], [-1.81, 6.37, 50.93], [0.56, 7.05, 50.58], [-6.99, 3.38, 49.64], [1.65, 4.14, 49.57], [-11.36, 10.83, 49.08], [-8.87, 4.59, 48.65], [-10.88, 8.34, 48.28], [0.33, 7.17, 48.11], [-3.58, 7.77, 47.54], [0.86, 4.65, 47.3], [-12.15, 11.33, 46.81], [-5.51, 9.02, 46.67], [-11.15, 8.45, 45.77], [-10.68, 5.98, 45.61], [-5.71, 2.54, 45.25], [-7.8, 3.92, 44.91], [0.87, 6.91, 44.69], [-2.61, 7.12, 43.53], [2.12, 3.88, 43.33], [0.03, 5.27, 42.97], [-10.73, 8.07, 42.6], [-10.27, 5.6, 42.45], [-11.95, 11.26, 41.56], [-5.37, 8.95, 41.47], [-6.57, 3.15, 40.99], [1.82, 6.26, 40.65], [-2.14, 6.87, 40.19], [-10.56, 5.72, 39.95], [-12.56, 9.44, 39.49], [-6.13, 9.44, 39.16], [-7.34, 3.63, 38.69], [1.21, 4.44, 38.59], [-2.44, 6.99, 37.69], [-0.01, 7.63, 37.53], [-10.76, 10.42, 37.17], [2.87, 5.57, 36.84], [-10.07, 5.45, 36.61], [-11.59, 8.77, 35.45], [-4.9, 8.65, 35.25], [-6.98, 10.03, 34.89], [-2.02, 6.6, 34.52], [0.41, 7.25, 34.38], [-7.04, 3.41, 33.32], [1.45, 4.41, 33.35], [-11.51, 11.03, 32.83], [-9.01, 4.65, 32.31], [-11.05, 8.57, 32.05], [0.17, 7.42, 31.87], [-3.6, 7.85, 31.5], [0.56, 4.98, 31.1], [-12.25, 11.56, 30.53], [-5.45, 8.86, 30.27], [-11.14, 8.57, 29.48], [-10.68, 6.11, 29.54], [-6.13, 2.51, 28.52], [-8.02, 4.13, 28.61], [-1.29, 5.38, 28.39]], "largest_force_eV_per_A": 0.038}, "notes_on_the_results": {"warnings": ["The joined cell has rearranged, moving an atom of S in Sb₂S₃ by 2.7 Å, and another search could end elsewhere.", "The crystals have begun to react or mix, and the values include that. These atoms have lost at least half of their shortest bonds to their own crystal, and are bonded to the other: 1 S of Sb₂S₃ (from Sb to Y)."]}, "run_times": ["structure search with the learned potential PET-MAD and D3 (240 atoms): 544 s on 16 vCPUs (AMD EPYC).", "r²SCAN+rVV10 potentials and edges of a bulk crystal in our DFT code, 2 runs (16 to 20 atoms): 5 to 6 s each on 16 vCPUs (AMD EPYC).", "HSE06 band edges of a bulk crystal in our DFT code, 2 runs (16 to 20 atoms): 10 to 18 s each on 16 vCPUs (AMD EPYC).", "r²SCAN+rVV10 relaxation of a slab in our DFT code, 3 runs (120 to 240 atoms): 121 to 1,743 s each on 16 vCPUs (AMD EPYC, Intel Xeon).", "r²SCAN+rVV10 single point of a slab in our DFT code (240 atoms): 257 s on 60 vCPUs (Intel Xeon).", "r²SCAN+rVV10 single point of a slab in our DFT code, 2 runs (120 atoms): 180 to 198 s each on 16 vCPUs (Intel Xeon)."]}